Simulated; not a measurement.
{"formula": "La3PdSn3", "space_group": "C2/m", "property": "Bader charges", "method": {"name": "r²SCAN, with Bader's analysis of the density", "program": "our DFT code", "known_error": "In our tests on over 100 crystals, our DFT code's and VASP's mean charges of an element differed by 0.01 e in the median, and by about 0.3 e at most, in perchlorates, where our DFT code's match a calculation with all the electrons."}, "notes": ["Sites are numbered by element in the order of the structure's list, and are given only where an element's atoms differ by 0.05 e or more.", "A Bader charge is not an oxidation state: in a salt it's usually smaller, and in an alloy it also counts how the atoms share the space.", "Our own script averages the atoms' charges, and gives any maximum of the density on a bond between two like atoms of a non-metal or metalloid to those atoms.", "Electrons between the atoms, as in an electride, count as an atom's unless the density has a maximum there.", "The values leave out spin–orbit coupling.", "The remaining notes are on the crystal's structure and ground state.", "r²SCAN can give a metal moments that are too large, or that the real one lacks, and can choose the wrong order."], "caution": "The crystal's structure or ground state is in some doubt; see the notes after the results.", "values": {"mean_charges_e": {"La": 1.38, "Pd": -1.05, "Sn": -1.03}, "charges_of_unlike_sites_e": {"La1": 1.45, "La2": 1.29, "La3": 1.39, "Sn1": -0.53, "Sn2": -1.32, "Sn3": -1.23}, "mean_basin_volumes_Å3": {"La": 25.6, "Pd": 25.4, "Sn": 33.7}}, "structure": {"cell": {"a": 11.656, "b": 4.752, "c": 15.664, "beta": 110.34}, "sites": [["La", "4i", 0.0389, 0, 0.3858], ["La", "4i", 0.0991, 0, 0.9231], ["La", "4i", 0.2458, 0, 0.2345], ["Pd", "4i", 0.2496, 0, 0.609], ["Sn", "4i", 0.3598, 0, 0.4598], ["Sn", "4i", 0.3782, 0, 0.922], ["Sn", "4i", 0.4621, 0, 0.763]], "relaxed_in": "r²SCAN", "starting_structure": "a guess, made by putting other elements into a known structure and scaling its cell"}, "ground_state": {"method": "r²SCAN", "program": "our DFT code", "energy_above_hull_meV_per_atom": 14, "magnetic_order": "ferromagnetic", "kind_of_order_is_decided_in_this_method": false}, "notes_on_the_results": {"notes": ["The remaining notes are on the crystal's structure and ground state.", "The magnetic order is undecided, since the lowest states are too close to rank with confidence."]}, "run_times": {"this_property": ["Our DFT code, r²SCAN single point with Bader charges (14 atoms, 300 k-points, spin-polarised): 1.8 min on 16 vCPUs (AMD EPYC)."]}}